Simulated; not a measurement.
{"formula": "Y4Ni3In16", "space_group": "P4/mmm", "property": "orbital make-up of the electronic states", "method": {"name": "r²SCAN, with Löwdin's projections of the states", "program": "our DFT code", "known_error": "In our tests on 61 crystals, our DFT code and VASP agreed within 0.05 eV on a centre and 1 point on a share nine times in ten, but another choice of orbitals often changes a share by 10 to 60% of itself, and typically moves a centre by 0.1 eV, or by 0.3 for an early metal's d and 0.7 for a metal's p."}, "notes": ["Our DFT code projects the states on free atoms' orbitals, made orthogonal by Löwdin's method, and our own script averages over energy, so counts and shares are approximate.", "A shell's centre is the mean energy of the middle 80% of its filled states, over all its element's atoms, and its marks are the means around their 10% and 90% points. Its count includes its share of the bonds, so a formally empty shell has one too.", "Energies are from the Fermi level, and states are counted down to −12 eV, or −17 for Y 4d, In 5s and In 5p. A shell may have gaps between its marks, so its centre is a mean and needn't be a level. Weight in a distant band can pull a mark far out, and the centre too.", "Densities of states are of both spins, and are converged to about 5%, except beside narrow peaks and in dips. Those at the Fermi level are averaged over about 0.1 eV, so beside a steep edge they take in its tail.", "The rest of the states lies in shells that aren't named, such as most elements' outer s, or in no orbital, as between the atoms. Most metals' empty p shells aren't projected on, so their neighbours' counts and shares take in part of that weight.", "The d shell of Y is wide enough to take in part of the neighbours' states, so its weight in the filled states and at the Fermi level can be too high.", "These states are calculated without spin–orbit coupling, which would split In 5p."], "structure": {"cell": {"a": 6.561, "c": 12.021}, "sites": [["Y", "4i", 0, 0.5, 0.1932], ["Ni", "1a", 0, 0, 0], ["Ni", "2e", 0, 0.5, 0.5], ["In", "2g", 0, 0, 0.2134], ["In", "2h", 0.5, 0.5, 0.1968], ["In", "4j", 0.2724, 0.2724, 0], ["In", "8r", 0.2528, 0.2528, 0.3804]], "relaxed_in": "r²SCAN", "starting_structure": "a guess, made by putting other elements into a known structure and scaling its cell"}, "values": {"filled_shells": {"Y 4d": {"electrons_per_atom": 2.3, "centre_eV": -2.48, "lower_mark_eV": -6.3, "upper_mark_eV": -0.5}, "Ni 3d": {"electrons_per_atom": 8.9, "centre_eV": -2.12, "lower_mark_eV": -3.1, "upper_mark_eV": -1.3}, "In 5s": {"electrons_per_atom": 1.1, "centre_eV": -6.03, "lower_mark_eV": -9.0, "upper_mark_eV": -2.5}, "In 5p": {"electrons_per_atom": 2.1, "centre_eV": -3.49, "lower_mark_eV": -7.7, "upper_mark_eV": -1.0}}, "states_at_the_fermi_level_per_eV_per_atom": 0.36, "mean_states_per_eV_per_atom_in_ranges_from_the_fermi_level": {"−1.5 to 0 eV": 0.4, "−0.3 to 0 eV": 0.29, "0 to 0.3 eV": 0.4, "0 to 1.5 eV": 0.46}, "shares_at_the_fermi_level_percent": {"In 5p": 37, "Y 4d": 23, "In 5s": 18, "Ni 3d": 17, "the rest": 5}, "states_at_the_fermi_level_per_eV_per_atom_of_its_element": {"Y 4d": 0.47, "Ni 3d": 0.48, "In 5s": 0.094, "In 5p": 0.19}}, "ground_state": {"method": "r²SCAN", "program": "our DFT code", "energy_above_hull_meV_per_atom": 29, "magnetic_order": "none"}, "notes_on_the_results": {"notes": ["Within 1.5 eV of the Fermi level the density of states, per eV and atom and averaged over about 0.1 eV, is highest (0.78) at the lower end of that range. Within 1.5 eV of the Fermi level it is lowest (0.27) at −0.20 eV."]}, "run_times": {"this_property": ["Our DFT code, r²SCAN single point with density of states (23 atoms, 108 k-points, 600-point k-mesh for the density of states): 1.9 min on 16 vCPUs (Intel Xeon)."]}}